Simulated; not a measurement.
{"material": "amorphous Si₈₄Ti₁₀Y₆ oxynitride with 28% N", "family": "silicate, aluminate and oxynitride glasses", "design": {"Al": 0, "Mg": 0, "Sr": 0, "La": 0, "Y": 6, "Sc": 0, "Ta": 0, "Ti": 10, "nitrogen": 28}, "nominal_atomic_percent": {"Si": 30.79, "Ti": 3.67, "Y": 2.2, "O": 45.61, "N": 17.74}, "method": "One small cell of this glass, which a learned potential quenched from the melt. r²SCAN in the DFT code relaxed the atoms without spin, in a cell whose volume the potential had set, and HSE06 was run on the result. A gap lies between a cell's highest filled and lowest empty levels at Γ, so tail and defect states count. The formation energy is from the elements' crystals and O₂ and N₂ molecules, with no correction. The quench is many orders of magnitude faster than any real melt's, and the glass has no hydrogen or pores, so a deposited film may be denser or lighter. This composition may crystallise, unmix or lose nitrogen when it is really melted.", "check_against_measurements": "None of these values has been checked against measurements.", "atoms_in_the_cell": {"N": 14, "O": 36, "Si": 24, "Ti": 3, "Y": 2}, "shows_crystalline_order": false, "formation_energy_ev_per_atom": -2.369, "r2scan_gap_ev": 2.491, "hse06_gap_ev": 3.626, "relaxation": {"converged": true, "steps": 7, "energy_change_ev": -0.152, "largest_force_left_ev_per_angstrom": 0.053}, "structure_from_the_learned_potential": {"cubic_cell_side_angstrom": 10.177, "positions_angstrom": {"N": [[4.965, 7.909, 0.875], [5.029, 1.758, 4.304], [9.636, 1.022, 7.101], [7.66, 5.488, 4.049], [2.406, 0.97, 3.709], [9.798, 6.039, 9.224], [3.81, 3.957, 6.938], [8.212, 9.854, 9.208], [3.331, 1.074, 6.337], [9.492, 0.333, 1.732], [4.666, 5.89, 9.372], [1.806, 3.225, 5.235], [5.798, 3.0, 1.886], [8.58, 5.599, 6.709]], "O": [[2.797, 5.688, 5.044], [9.984, 8.24, 3.239], [9.658, 1.0, 4.372], [5.967, 8.127, 8.523], [5.365, 7.159, 3.867], [5.185, 6.159, 6.319], [6.66, 9.948, 3.431], [7.271, 6.339, 10.125], [1.06, 5.265, 6.978], [10.082, 1.514, 9.679], [10.085, 8.261, 0.494], [0.683, 2.652, 2.678], [6.186, 4.067, 8.314], [7.85, 9.061, 6.976], [1.708, 2.411, 7.92], [8.183, 4.066, 0.583], [0.191, 8.555, 8.065], [9.446, 5.95, 1.689], [7.418, 7.721, 2.362], [5.682, 0.474, 8.14], [1.807, 9.175, 1.897], [3.747, 0.599, 1.172], [3.628, 9.061, 7.989], [2.122, 7.375, 9.483], [3.912, 3.179, 9.463], [4.024, 9.452, 3.479], [5.092, 4.511, 4.267], [7.48, 1.66, 0.466], [8.305, 2.568, 2.775], [5.786, 5.541, 1.945], [3.259, 3.352, 2.904], [8.874, 3.25, 5.458], [5.206, 9.837, 5.701], [7.378, 1.186, 5.652], [0.058, 5.308, 4.554], [9.596, 3.578, 8.207]], "Si": [[1.406, 4.917, 5.422], [8.708, 5.574, 0.317], [0.518, 7.541, 9.349], [5.694, 6.362, 0.549], [8.719, 4.854, 5.22], [6.852, 9.422, 8.279], [0.156, 2.159, 8.213], [6.068, 5.746, 3.548], [6.247, 0.627, 4.702], [1.994, 2.604, 3.627], [9.799, 5.131, 7.763], [8.829, 0.743, 0.194], [7.411, 2.981, 1.504], [2.947, 10.16, 2.399], [4.38, 0.011, 7.151], [9.201, 9.646, 7.764], [4.599, 4.284, 8.54], [3.768, 0.63, 4.687], [8.925, 1.648, 5.664], [2.686, 2.653, 6.653], [0.202, 9.042, 1.881], [4.837, 3.066, 3.23], [9.61, 1.615, 2.874], [4.185, 5.109, 5.716]], "Ti": [[8.79, 6.851, 3.086], [5.705, 8.48, 2.655], [3.935, 7.74, 9.358]], "Y": [[6.717, 6.156, 7.771], [5.124, 1.732, 0.073]]}}, "structure_relaxed_by_dft": {"cubic_cell_side_angstrom": 10.177, "positions_angstrom": {"N": [[4.958, 7.893, 0.894], [5.016, 1.722, 4.269], [9.626, 1.036, 7.105], [7.66, 5.502, 4.05], [2.392, 0.95, 3.751], [9.777, 6.061, 9.208], [3.794, 3.993, 6.931], [8.225, 9.853, 9.219], [3.358, 1.111, 6.375], [9.509, 0.342, 1.737], [4.649, 5.886, 9.36], [1.794, 3.226, 5.246], [5.805, 2.958, 1.881], [8.614, 5.62, 6.687]], "O": [[2.784, 5.691, 5.015], [9.988, 8.247, 3.222], [9.637, 0.984, 4.378], [5.951, 8.152, 8.532], [5.341, 7.114, 3.831], [5.176, 6.183, 6.256], [6.643, 9.897, 3.459], [7.243, 6.354, 10.101], [1.08, 5.243, 6.982], [10.093, 1.506, 9.675], [10.088, 8.288, 0.479], [0.678, 2.652, 2.707], [6.208, 4.16, 8.21], [7.852, 9.058, 6.991], [1.704, 2.446, 7.94], [8.169, 4.079, 0.578], [0.184, 8.566, 8.06], [9.407, 5.986, 1.667], [7.39, 7.687, 2.377], [5.72, 0.501, 8.151], [1.821, 9.191, 1.876], [3.835, 0.544, 1.284], [3.625, 9.118, 8.053], [2.123, 7.38, 9.472], [4.0, 3.14, 9.419], [3.989, 9.4, 3.567], [5.09, 4.488, 4.241], [7.499, 1.674, 0.456], [8.315, 2.573, 2.77], [5.811, 5.499, 1.921], [3.25, 3.309, 2.898], [8.894, 3.252, 5.452], [5.178, 9.849, 5.718], [7.359, 1.207, 5.649], [0.062, 5.313, 4.539], [9.575, 3.589, 8.208]], "Si": [[1.402, 4.923, 5.415], [8.672, 5.593, 0.294], [0.524, 7.555, 9.344], [5.674, 6.339, 0.539], [8.73, 4.861, 5.208], [6.855, 9.429, 8.291], [0.149, 2.175, 8.221], [6.078, 5.705, 3.522], [6.232, 0.62, 4.707], [1.988, 2.583, 3.651], [9.81, 5.136, 7.75], [8.836, 0.744, 0.202], [7.416, 2.979, 1.499], [2.958, 10.131, 2.467], [4.391, 0.036, 7.196], [9.201, 9.657, 7.768], [4.634, 4.278, 8.495], [3.758, 0.604, 4.729], [8.911, 1.653, 5.661], [2.68, 2.677, 6.666], [0.218, 9.045, 1.876], [4.825, 3.04, 3.214], [9.608, 1.613, 2.889], [4.166, 5.124, 5.693]], "Ti": [[8.793, 6.864, 3.077], [5.682, 8.456, 2.683], [3.958, 7.729, 9.374]], "Y": [[6.729, 6.205, 7.697], [5.123, 1.671, 0.105]]}}, "run_times": ["a learned potential's quench at 7 K/ps in LAMMPS, 4 melts to a run, 4 runs (401 atoms): 3,124 to 5,419 s each on 4 vCPUs (AMD EPYC).", "a learned potential's quench of 6 small cells in LAMMPS (79 atoms): 187 s on 4 vCPUs (AMD EPYC).", "r²SCAN relaxation, 6 runs (79 to 82 atoms): 28 to 158 s each on 16 vCPUs (AMD EPYC, Intel Xeon).", "r²SCAN single point, 6 runs (79 to 82 atoms): 7 to 11 s each on 16 vCPUs (Intel Xeon).", "HSE06 single point, 6 runs (79 to 82 atoms): 19 to 37 s each on 16 vCPUs (Intel Xeon)."]}